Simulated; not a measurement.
{"property": "how strain changes a point defect's energies", "host": "anatase TiO2", "formula": "TiO2", "defect": "F on a site of O paired with a vacancy of Ti", "symbol": "F_O–v_Ti", "method": "Plane-wave PAW DFT, in a supercell of 162 sites with one k-point away from Γ, Gaussian smearing of 0.01 eV and no symmetry, at 0 K and without vibrations, dispersion or spin–orbit coupling. Each charge starts from its own lowest site, structure and spin, which a search of many sites, rebonded shapes and random moves had found in r²SCAN and HSE06, without strain and with an older build. HSE06 relaxed the atoms to 0.005 eV/Å without strain, and to 0.01 at each strain of the series. DD-r²SCAN and r²SCAN each moved the atoms again, without strain. Each method has its own lattice and elastic constants, and its cutoff's middle is 510 eV in HSE06, 570 eV in DD-r²SCAN and 570 eV in r²SCAN. DD-r²SCAN is a dielectric-dependent global hybrid on r²SCAN, whose 16.6% of exact exchange is the inverse of r²SCAN's optical permittivity. Each relaxed cell was searched for lower electronic states. A strained one starts from the unstrained structure and magnetic order, so another form may come lower under strain. Dipoles come from the stress less the perfect supercell's, averaged over the defect's own symmetry. Charged formation energies have Kumagai and Oba's correction, with r²SCAN's static permittivity and its slope in the strain. Their dipoles take the band edge's own slope, in place of the program's estimated offset.", "known_error": "Against measurements, and as a share of their mean size, HSE06 missed the volumes of 12 dopants in Si, Ge, GaAs and diamond by 20% on average, the pressure shifts of 16 levels in Si, Ge, GaAs and InP by 19%, and the traceless dipoles of 6 defects in Si and diamond by 26%, with every clear sign right. Most of those levels' shifts are largely the band's own. No other host was checked, and so no oxide or nitride.", "definitions": "Strain and stress are positive in tension. The conventional cell's a lies along x and its b in the plane of x and y, and tensors are listed as xx, yy, zz, yz, xz and xy. The elastic dipole is minus the formation energy's slope in the strain, with the atoms' chemical potentials fixed. The relaxation volume is that energy's slope in the pressure, where 1 Å³ is 6.24 meV/GPa. It's the crystal's change of volume at a fixed number of sites. An atom's listed neighbours are only its nearest, and may leave out bonds that are over about a tenth longer. So these volumes and the series leave out the new site that a vacancy's atom may take elsewhere, which its formation volume and enthalpy would include. A charged defect's values depend on where its electrons go, and have the Fermi level tied to the valence band's top unless they name the conduction band. Where a strain splits either edge, dipoles and slopes take its mean, while the series takes the highest valence state and the lowest conduction one. Under biaxial strain the crystal is a film on the named plane with a free face, and under uniaxial stress a bar along the named direction with free sides, both by linear elasticity. Slopes are for the printed orientation under each equivalent plane or direction. The series takes at each sign the one that lowers the energy most, as if the defect could turn. The values hold only for the printed form and its copies under the host's symmetry. Any form on an unlike site or along an unlike bond wasn't strained, though it can lie close in energy and have slopes of the other sign.", "notes": ["This host's static permittivity grows quickly under tension, and its inverse is extrapolated linearly, so charged states' values there are less sure.", "By the search it can also take the charge +1 and +2, at which it wasn't strained."], "host_crystal": {"space_group": "I4_1/amd", "a_b_c_Å": {"HSE06": [3.759, 3.759, 9.586], "DD-r²SCAN": [3.758, 3.758, 9.541], "r²SCAN": [3.777, 3.777, 9.581]}, "volume_per_atom_Å3": {"HSE06": 11.29, "DD-r²SCAN": 11.23, "r²SCAN": 11.39}, "bulk_modulus_GPa": {"HSE06": 201, "DD-r²SCAN": 204, "r²SCAN": 189}, "elastic_constants_in_HSE06_GPa": {"C11": 371, "C12": 164, "C13": 159, "C33": 227, "C44": 53, "C66": 67}, "band_gap_eV": {"HSE06": 3.71, "DD-r²SCAN": 4.0, "r²SCAN": 2.52}, "gap_under_pressure_meV_per_GPa": {"HSE06": -1.3, "DD-r²SCAN": -1.5, "r²SCAN": -3.4}, "dipole_to_add_per_unit_charge_for_the_conduction_band_in_HSE06_eV": [3.4, 3.4, -2.6, 0.0, 0.0, 0.0]}, "states": [{"charge": -3, "net_spin_μB": 0, "structure_in_HSE06": {"point_group_within_0.1_Å": "mm2", "in_words": "One F has 2 Ti at 1.96 to 1.97 Å, and lies 0.37 Å from a site of O, which in the perfect crystal has 3 neighbours at a mean 1.94 Å. A site of Ti, which in the perfect crystal has 6 neighbours at a mean 1.94 Å, is empty, with 4 O at 2.02 to 2.03 Å, 1 O at 2.33 Å and 1 F at 2.35 Å from its middle. The host's other largest moves are O by 0.36 Å.", "nearest_atoms_Å": ["F 0.00 0.00 -1.18", "Ti 0.00 -1.96 -1.11", "Ti 0.00 1.96 -1.11", "O 1.96 -0.01 1.64", "O -1.97 0.00 1.64", "O 0.01 -1.97 0.67", "O 0.00 1.97 0.68", "O 0.00 0.00 3.50"]}, "Bader_charges_and_volumes_in_HSE06": "F -0.76 e and 13.6 Å³; the perfect host's O -1.23 e and 13.6 Å³; the perfect host's Ti +2.45 e and 6.8 Å³", "elastic_dipole_eV": {"HSE06": [13.3, 14.4, -1.7, 0.0, 0.0, 0.0], "DD-r²SCAN": [12.2, 13.1, -3.0, 0.0, 0.0, 0.0], "r²SCAN": [11.2, 11.9, -3.6, 0.0, 0.0, 0.0]}, "relaxation_volume_Å3": {"HSE06": 3.4, "DD-r²SCAN": 2.2, "r²SCAN": 1.3}, "relaxation_volume_with_the_Fermi_level_at_the_conduction_band_Å3": {"HSE06": 4.1, "DD-r²SCAN": 3.0, "r²SCAN": 3.0}, "slopes_of_the_formation_energy": {"meV_per_%_of_biaxial_strain": {"(0 0 1)": {"HSE06": -301, "DD-r²SCAN": -294, "r²SCAN": -284}}, "meV_per_%_of_strain_under_uniaxial_stress": {"[1 0 0]": {"HSE06": -113, "DD-r²SCAN": -112, "r²SCAN": -111}, "[0 1 0]": {"HSE06": -125, "DD-r²SCAN": -123, "r²SCAN": -119}}}}], "agreement_of_the_methods": "Each of the defect's volumes and slopes has 3 methods. Of the 5 that aren't close to zero, they agree on every sign, and their range is a median 6% of the largest size.", "series_in_HSE06": {"hydrostatic_pressure": {"volume_change_%": [-1.5, 0.0, 1.5], "pressure_GPa": [3.09, 0.0, -2.93], "band_gap_eV": [3.703, 3.708, 3.711], "charge_-3": {"change_in_formation_energy_meV": [44, 0, -80], "mean_distance_from_F_to_its_2_nearest_Ti_Å": [1.948, 1.963, 1.977], "mean_distance_from_an_empty_site_of_Ti_to_its_neighbours_Å": [2.107, 2.129, 2.152]}}, "biaxial_strain_on_(0 0 1)": {"strain_%": [-2.0, -1.0, 0.0, 1.0, 2.0], "stress_GPa": [-6.25, -3.12, 0.0, 3.17, 6.36], "volume_change_per_unit_strain": 0.6, "band_gap_eV": [3.934, 3.819, 3.708, 3.61, 3.522], "rise_of_the_valence_top_beyond_its_mean_slope_meV": [-16, -7, 0, -5, -17], "charge_-3": {"change_in_formation_energy_meV": [568, 298, 0, -303, -633], "mean_distance_from_F_to_its_2_nearest_Ti_Å": [1.931, 1.946, 1.963, 1.979, 1.996], "mean_distance_from_an_empty_site_of_Ti_to_its_neighbours_Å": [2.123, 2.125, 2.129, 2.134, 2.141]}}, "uniaxial_stress_along_[1 0 0]_unless_another_is_named": {"strain_%": [-1.0, 0.0, 1.0], "stress_GPa": [-2.52, 0.0, 2.47], "volume_change_per_unit_strain": 0.24, "band_gap_eV": [3.755, 3.708, 3.671], "rise_of_the_valence_top_beyond_its_mean_slope_meV": [-5, 0, -3], "charge_-3": {"direction": ["[1 0 0]", null, "[0 1 0]"], "change_in_formation_energy_meV": [119, 0, -119], "mean_distance_from_F_to_its_2_nearest_Ti_Å": [1.965, 1.963, 1.978], "mean_distance_from_an_empty_site_of_Ti_to_its_neighbours_Å": [2.127, 2.129, 2.131]}}}, "run_times": ["HSE06 relaxation and search for lower states of the perfect supercell, in the DFT code (162 atoms): 39 s on one H200.", "HSE06 relaxation and search for lower states, in the DFT code (161 atoms): 38 s on one H200.", "HSE06 relaxations and searches for lower states under strain of the perfect supercell, in the DFT code, 3 runs (162 atoms): 61 to 113 s each on one H200.", "HSE06 relaxations and searches for lower states under strain of the perfect supercell, in the DFT code (162 atoms): 71 s on one H100.", "HSE06 relaxations and searches for lower states under strain, in the DFT code (161 atoms): 277 s on one H200.", "DD-r²SCAN relaxation and search for lower states of the perfect supercell, in the DFT code (162 atoms): 51 s on one H200.", "DD-r²SCAN relaxation and search for lower states, in the DFT code (161 atoms): 71 s on one H200.", "r²SCAN relaxation and search for lower states of the perfect supercell, in the DFT code (162 atoms): 199 s on 8 vCPUs (AMD EPYC).", "r²SCAN relaxation and search for lower states, in the DFT code (161 atoms): 404 s on 8 vCPUs (AMD EPYC)."]}